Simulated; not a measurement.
{"formula": "TaNbMn4", "space_group": "P-3m1", "property": "plasma frequency and Fermi velocity", "method": {"name": "r²SCAN", "program": "The DFT code and BoltzTraP2 26.3.1", "known_error": "In our tests on 28 metals, its plasma frequencies missed the measured ones by 13% in the median and were mostly too high, most of all in the magnets Fe and FeSn, at 1.7 and 2.6 times the measured."}, "notes": ["BoltzTraP2 interpolated the bands from 1216 irreducible k-points. The sums over the Fermi surface are at 300 K, without spin–orbit coupling, averaged over magnetic domains. The plasma frequency is Drude's, unscreened. All electrons are taken to have one mean free path λ, which isn't calculated. Correlations that make electrons heavier are left out.", "These are the figures of the magnetic order that is given, and can change much with that order.", "The remaining notes are on the crystal's structure and ground state.", "A non-collinear magnetic order, of which none was calculated, may be lower.", "r²SCAN can give a metal moments that are too large, or that the real one lacks, and can choose the wrong order."], "caution": "The crystal's structure or ground state is in some doubt; see the notes after the results.", "values": {"plasma_frequency_eV": 2.0, "rms_fermi_velocity_1e5_m_per_s": 1.73, "resistivity_times_mean_free_path_1e-16_ohm_m2": 23.5, "lowest_plasma_frequency_eV": 1.83, "highest_plasma_frequency_eV": 2.29, "resistivity_times_mean_free_path_along_best_axis_1e-16_ohm_m2": 18.0, "resistivity_times_mean_free_path_along_worst_axis_1e-16_ohm_m2": 27.6}, "structure": {"cell": {"a": 5.001, "c": 8.015}, "sites": [["Ta", "2d", "1/3", "2/3", 0.0684], ["Nb", "2d", "1/3", "2/3", 0.4311], ["Mn", "1a", 0, 0, 0], ["Mn", "1b", 0, 0, 0.5], ["Mn", "6i", 0.1718, 0.8282, 0.7516]], "relaxed_in": "r²SCAN", "starting_structure": "a guess, made by putting other elements into another crystal's structure, and relaxing or resizing it with learned potentials"}, "ground_state": {"method": "r²SCAN", "program": "dft", "energy_above_hull_meV_per_atom": 0, "magnetic_order": "antiferromagnetic"}, "notes_on_the_results": {"notes": ["The plasma frequency is 1.83 eV in the ab plane and 2.29 along c, with a root mean square of 2.00. On their own k-mesh, these sums have 0.74 states per eV and atom at the Fermi level.", "The resistivity times λ is 27.6 × 10⁻¹⁶ Ω m² in the ab plane and 18.0 along c, with a harmonic mean of 23.5.", "The remaining notes are on the crystal's structure and ground state.", "In its magnetic order, a distortion strains the crystal by up to 1.2% and shifts atoms by up to 0.08 Å, which is averaged out in the structure that is given."]}, "run_times": {"this_property": ["r²SCAN single point with band energies, 15 runs (24 atoms, 240 k-points, spin-polarised): from 58 s (bands at 70 k-points) to 3.5 min (bands at 243 k-points) on 16 vCPUs, summing to 28 min.", "BoltzTraP2, band interpolation and Boltzmann transport, 4 runs (24 atoms): from 5 s (28 bands, 70 irreducible k-points) to 9 s (30 bands, 1,216 irreducible k-points) on 4 vCPUs (AMD EPYC), summing to 24 s.", "Together these used 7.6 vCPU-hours."]}}